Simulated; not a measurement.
{"material": "Fd-3m Gd₂Sn₂O₇(110) on P-4m2 InGaAs₂(100) [zincblende (110)]", "family": "junctions of semiconductors and insulators", "design": {"substrate": "InGaAs2", "film": "Gd2Sn2O7", "fit": 1}, "method": "One abrupt interface between two stoichiometric slabs in vacuum, at 0 K, with the film strained to the substrate. Indices are on the axes of each space group's standard setting. Each crystal was relaxed beforehand in r²SCAN+rVV10 in VASP. The learned potential PET-MAD ranked its faces and endings, and with D3 chose the arrangement, and but for magnetic metals and some other magnets set the film's thinning and inner displacements and each slab's far face, which DFT holds as they are. r²SCAN+rVV10 in our DFT code (PAW, 480 eV, dipole correction) relaxed up to 6 Å on each side of the interface, and the same atoms of each slab alone, for up to three pairs of endings. The values are those of the pair with the highest work of separation less the cost of its two cuts, which is the potential's less what the bare slabs gain in DFT. Band edges are those of the unstrained bulk crystals in HSE06, plus any spin–orbit shift from r²SCAN in VASP, lined up by the atoms' potentials in each slab's middle, and followed to the interface along any field there.", "check_against_measurements": {"summary": "The valence offsets were compared with published measurements on 103 pairs, whatever face was measured, and the conduction offsets on 40, many of them derived from measured gaps. They were 0.91 and 0.93 eV off (root mean square). Half of the valence offsets were within 0.38 eV, but 19 missed by over 1 eV, and the worst by 3.9 eV. Sorted afterwards, those with a face that is said to be made neutral by a partly filled plane, or with a warning of a field, did no better than predicting no change, and those with a gap of over 6 eV were about 1.2 eV off. The work and the dipole are unchecked. About a fifth of the library was added after this comparison: most of its magnets, ordered alloys and semimetals, every crystal of over 24 atoms, and those with Pr, Nd or a noble gas.", "properties": {"valence offset": {"bar": "missed, with a mean error in a change of 0.92 eV, against a bar of 0.35 and 1.76 for predicting no change", "least_change_taken_as_resolved": "0.95 eV"}, "conduction offset": {"bar": "missed, with a mean error in a change of 0.70 eV, against a bar of 0.35 and 1.42 for predicting no change", "least_change_taken_as_resolved": "0.95 eV"}}}, "known_limit": "Where our DFT code holds a lanthanide's 4f shell in the core, it uses pslibrary's PAW files with an added f projector. That projector was set by agreement with VASP, so a repeat in VASP isn't wholly independent.", "warnings": ["Under this face, InGaAs₂'s ordered cell has planes with unlike shares of In and Ga, where a random alloy's are alike. So its bare levels and the values belong to this ordering and ending, and needn't be the alloy's.", "The 4f electrons of Gd are held in the core, as for a trivalent atom, by pslibrary's PAW files with an added f projector that was set by agreement with VASP.", "InGaAs₂ is a small ordered cell, which stands for a crystal whose mixed atoms are usually disordered. Its gap and band edges may differ from a random one's by a few tenths of an eV.", "Nothing tests how far the two crystals would react in time, or whether this interface could be grown. Other faces, endings or oxygen contents can give very different values."], "caution": "Some of these results are doubtful; see the notes after them.", "substrate": {"formula": "InGaAs2", "space_group": "P-4m2", "lattice_lengths_A": [4.129, 4.129, 5.929], "face": "(100)", "cells_in_the_ending": 1, "outer_planes_before_relaxing": "GaAs, InAs at 2.1 Å", "on_the_relaxed_bare_face": "each element's outermost atom lies at a depth of 0.0 Å for As, 0.8 Å for Ga and 2.2 Å for In", "hse06_gap_eV": 0.56, "r2scan_rvv10_gap_without_spin_orbit_coupling_eV": 0.33, "spin_orbit_coupling_included": true, "bare_ionisation_energy_eV": 5.18, "bare_electron_affinity_eV": 4.62}, "film": {"formula": "Gd2Sn2O7", "space_group": "Fd-3m", "lattice_lengths_A": [10.43, 10.43, 10.43], "face": "(110)", "cells_in_the_ending": 1, "outer_planes_before_relaxing": "GdSnO₂, O₂ at 0.6 Å, Gd₂Sn₂O₆ at 2.1 Å (the cut goes through a plane of Gd₂Sn₂O₄, and leaves it partly filled, with GdSnO₂)", "on_the_relaxed_bare_face": "each element's outermost atom lies at a depth of 0.0 Å for O, 0.3 Å for Gd and 0.3 Å for Sn", "note": "The lattice lengths are the unstrained crystal's, and the bare levels the strained film's.", "hse06_gap_eV": 4.56, "r2scan_rvv10_gap_without_spin_orbit_coupling_eV": 3.6, "spin_orbit_coupling_included": true, "bare_ionisation_energy_eV": 7.05, "bare_electron_affinity_eV": 2.5}, "fit": "1 cell of Gd₂Sn₂O₇(110) on 3 of InGaAs₂(100), with [1-10] along [011], in 73.4 Å² and 182 atoms; the film is strained by −1.5% and −3.0% in the plane and +1.8% along its normal", "values": {"valence_offset_eV": -2.67, "conduction_offset_eV": 1.33, "work_of_separation_J_per_m2": 0.56, "shortest_distance_across_A": 1.84, "interface_dipole_eV": -0.8, "alignment": "straddling (type I), with the lower conduction edge in InGaAs₂ and the higher valence edge in InGaAs₂"}, "standard_errors": {"work_of_separation_J_per_m2": 0.02, "valence_offset_eV": 0.09, "conduction_offset_eV": 0.09, "interface_dipole_eV": 0.21}, "definitions": {"valence_offset_eV": "The film's valence edge less the substrate's.", "conduction_offset_eV": "The film's conduction edge less the substrate's.", "work_of_separation_J_per_m2": "The energy to part the interface into two relaxed slabs, with the film still strained.", "shortest_distance_across_A": "The shortest distance between an atom of the substrate and one of the film.", "interface_dipole_eV": "How far joining raises the film's levels against the substrate's, from where a common vacuum level puts them.", "standard_errors": "Rough allowances for tied endings, a field in a slab, charge in r²SCAN's bands or a semimetal's gap on the k-mesh. They aren't statistical, and leave out the method's own error."}, "search": ["the learned potential PET-MAD, with D3's dispersion, relaxed 32 placings of 2 pairs of endings, and has a work of separation of 0.61 J/m² for this one", "InGaAs₂ ends, before relaxing and in one cell of its face, in GaAs, InAs at 2.1 Å", "Gd₂Sn₂O₇ ends, before relaxing and in one cell of its face, in GdSnO₂, O₂ at 0.6 Å, Gd₂Sn₂O₆ at 2.1 Å (the cut goes through a plane of Gd₂Sn₂O₄, and leaves it partly filled, with GdSnO₂)", "InGaAs₂'s indices are on its ordered cell's axes, and its (100) is the (110) face of its parent zincblende", "the potential has no spin, and was given Y in place of Gd"], "other_endings": ["in the same DFT with InGaAs₂ ending in InAs, GaAs at 2.1 Å, which ranks 0.04 J/m² behind: valence offset −2.48 eV, conduction offset +1.52 eV, dipole −0.37 eV and work of separation 0.53 J/m², with a bare ionisation energy of 4.94 eV for InGaAs₂ and O–As nearest across (its joined cell's furthest atom, of O, moved 1.49 Å; less sure, for a rearranged joined cell and the start of a reaction or of mixing)", "another pair of endings ties with the first, in this ranking or in the potential's alone, so its values could have come first"], "bonding": "shortest distance across 1.84 Å (O–As, the film's atom first); contacts within 1.17 times their covalent radii and 0.7 Å of both atoms' shortest: O–As 1.4 per nm² at 1.84 Å, O–Ga 1.4 per nm² at 1.89 Å, Sn–Ga 1.4 per nm² at 2.68 Å, Gd–As 1.4 per nm² at 2.84 Å", "structure": {"cell_A": [[4.129, 5.929, 0.0], [-8.257, 5.929, 0.0], [0.0, 0.0, 57.6]], "symbols": "In As Ga As In As Ga As In As Ga As In As Ga As In As Ga As In As Ga As In As Ga As In As Ga As In As Ga As In As Ga As In As Ga As In As Ga As In As Ga As In As Ga As In As Ga As In As Ga As In As Ga As In As Ga As O O Gd Sn O O Gd Gd Sn Sn O O O O O O O O O O Gd Gd Sn Sn O O O O Gd Gd Sn Sn O O O O O O O O O O Gd Gd Sn Sn O O O O Gd Gd Sn Sn O O O O O O O O O O Gd Gd Sn Sn O O O O Gd Gd Sn Sn O O O O O O O O O O Gd Gd Sn Sn O O O O Gd Gd Sn Sn O O O O O O O O Gd Sn O O", "substrate_atoms": 72, "positions_from_the_learned_potential_A": [[-4.13, 5.51, 7.54], [-2.07, 10.03, 6.91], [-2.06, 8.91, 9.11], [-4.13, 7.53, 9.15], [-4.13, 5.92, 11.24], [-2.06, 10.24, 11.22], [-2.06, 8.89, 13.29], [-4.13, 7.53, 13.29], [-4.13, 5.93, 15.36], [-2.06, 10.26, 15.36], [-2.06, 8.89, 17.42], [-4.13, 7.53, 17.42], [-4.13, 5.93, 19.49], [-2.06, 10.26, 19.49], [-2.06, 8.89, 21.55], [-4.13, 7.53, 21.55], [-4.13, 5.93, 23.61], [-2.06, 10.26, 23.61], [-2.06, 8.9, 25.64], [-4.1, 7.55, 25.62], [-4.05, 5.96, 27.68], [-6.2, 4.52, 27.56], [-1.89, 8.89, 29.35], [-4.03, 7.66, 29.62], [-4.13, 11.44, 7.54], [2.06, 4.1, 6.91], [2.07, 2.98, 9.11], [0.0, 1.6, 9.15], [-4.13, 11.85, 11.24], [2.06, 4.31, 11.22], [2.06, 2.96, 13.29], [0.0, 1.6, 13.29], [0.0, 0.0, 15.36], [2.06, 4.33, 15.36], [2.06, 2.96, 17.42], [0.0, 1.6, 17.42], [0.0, 0.0, 19.49], [2.06, 4.33, 19.49], [2.06, 2.96, 21.55], [0.0, 1.6, 21.55], [0.0, 0.0, 23.61], [2.06, 4.33, 23.61], [-6.18, 8.88, 25.64], [0.01, 1.58, 25.74], [-0.01, 0.19, 28.02], [2.13, 4.4, 27.65], [-6.24, 8.62, 29.35], [0.1, 1.56, 30.33], [-0.01, 5.51, 7.54], [-2.07, 4.1, 6.91], [-2.06, 2.98, 9.11], [0.0, 7.53, 9.15], [0.0, 5.92, 11.24], [-2.06, 4.31, 11.22], [-2.06, 2.96, 13.29], [0.0, 7.53, 13.29], [-0.0, 5.93, 15.36], [-2.06, 4.33, 15.36], [-2.06, 2.96, 17.42], [0.0, 7.53, 17.42], [-0.0, 5.93, 19.49], [-2.06, 4.33, 19.49], [-2.06, 2.96, 21.55], [0.0, 7.53, 21.55], [-0.0, 5.93, 23.61], [-2.06, 4.33, 23.61], [-2.07, 2.91, 25.7], [-0.03, 7.47, 25.76], [-0.11, 5.69, 27.74], [-2.18, 4.15, 27.85], [-2.06, 2.9, 30.08], [0.0, 7.27, 29.85], [-2.98, 4.07, 50.69], [-0.79, 7.21, 50.69], [-2.99, 6.42, 50.4], [-0.73, 9.25, 50.43], [-2.76, 8.9, 50.27], [-5.2, 5.37, 50.25], [0.12, 6.41, 48.64], [-1.93, 3.46, 48.63], [-3.91, 9.42, 48.69], [-6.08, 6.3, 48.68], [-2.13, 5.8, 48.59], [2.1, 7.24, 48.54], [-3.76, 11.4, 48.78], [-4.67, 7.63, 49.15], [-0.19, 8.86, 48.55], [0.25, 4.12, 48.7], [-2.86, 8.78, 47.09], [-5.18, 9.9, 47.17], [-6.96, 7.38, 47.19], [-5.16, 5.5, 47.08], [3.17, 6.45, 46.86], [-2.89, 6.35, 46.64], [-0.92, 9.38, 46.76], [1.12, 3.48, 46.93], [-3.12, 4.0, 46.47], [-0.75, 2.92, 46.47], [1.01, 5.44, 46.47], [-0.77, 7.38, 46.47], [-6.07, 6.42, 44.93], [-4.01, 9.38, 44.92], [-1.94, 3.45, 44.92], [0.12, 6.42, 44.92], [-4.03, 11.61, 44.93], [-3.99, 7.15, 44.92], [-1.66, 5.46, 44.92], [1.89, 7.37, 44.93], [1.86, 2.93, 44.92], [-1.63, 9.9, 44.92], [-0.77, 2.92, 43.33], [-3.12, 3.98, 43.33], [-0.75, 7.37, 43.33], [0.98, 5.46, 43.33], [-2.98, 6.41, 43.05], [3.22, 6.42, 43.05], [1.15, 3.45, 43.05], [-0.91, 9.38, 43.05], [-5.18, 9.91, 42.76], [-2.84, 8.85, 42.76], [-5.21, 5.45, 42.76], [-6.94, 7.37, 42.76], [0.12, 6.42, 41.17], [-1.94, 3.45, 41.17], [-4.01, 9.38, 41.17], [-6.07, 6.42, 41.17], [-1.97, 5.68, 41.17], [2.21, 7.15, 41.17], [-3.72, 11.39, 41.17], [-4.3, 7.37, 41.17], [-0.2, 8.86, 41.17], [0.44, 3.98, 41.17], [-2.84, 8.85, 39.58], [-5.18, 9.91, 39.58], [-6.94, 7.37, 39.58], [-5.21, 5.46, 39.58], [3.22, 6.41, 39.29], [-2.98, 6.42, 39.29], [-0.91, 9.38, 39.29], [1.15, 3.45, 39.29], [-3.12, 3.98, 39.01], [-0.77, 2.92, 39.01], [0.98, 5.45, 39.01], [-0.75, 7.37, 39.01], [-6.11, 6.44, 37.47], [-4.05, 9.39, 37.47], [-1.94, 3.43, 37.45], [0.15, 6.42, 37.44], [-4.03, 11.6, 37.43], [-4.01, 7.16, 37.48], [-1.64, 5.45, 37.45], [1.91, 7.36, 37.44], [1.84, 2.94, 37.38], [-1.62, 9.9, 37.39], [-0.77, 2.93, 35.87], [-3.13, 3.96, 35.87], [-0.72, 7.39, 35.85], [0.99, 5.45, 35.87], [-2.88, 6.34, 35.77], [3.17, 6.45, 35.52], [1.12, 3.48, 35.44], [-0.92, 9.38, 35.51], [-5.19, 9.95, 35.26], [-2.89, 8.73, 35.33], [-5.13, 5.53, 35.26], [-7.0, 7.37, 35.23], [0.14, 6.37, 33.77], [-1.91, 3.46, 33.78], [-3.96, 9.4, 33.77], [-6.12, 6.36, 33.72], [-2.11, 5.79, 33.81], [2.11, 7.23, 33.81], [-3.73, 11.36, 33.55], [-4.95, 7.82, 33.09], [-0.17, 8.89, 33.63], [0.28, 4.1, 33.66], [-2.64, 8.67, 32.47], [-5.04, 5.43, 32.31], [-3.06, 6.48, 32.02], [-0.86, 9.43, 31.77], [-2.68, 3.96, 31.51], [-0.65, 6.8, 31.47]], "relaxed_positions_A": [[-4.13, 5.51, 7.54], [-2.07, 10.03, 6.91], [-2.06, 8.91, 9.11], [-4.13, 7.53, 9.15], [-4.13, 5.92, 11.24], [-2.06, 10.24, 11.22], [-2.06, 8.89, 13.29], [-4.13, 7.53, 13.29], [-4.13, 5.93, 15.36], [-2.06, 10.26, 15.36], [-2.06, 8.89, 17.42], [-4.13, 7.53, 17.42], [-4.13, 5.93, 19.49], [-2.06, 10.26, 19.49], [-2.06, 8.89, 21.55], [-4.13, 7.53, 21.55], [-4.13, 5.93, 23.61], [-2.06, 10.26, 23.61], [-2.05, 8.92, 25.64], [-4.09, 7.56, 25.61], [-4.05, 6.0, 27.68], [-6.18, 4.54, 27.55], [-1.82, 8.89, 29.34], [-4.02, 7.72, 29.6], [-4.13, 11.44, 7.54], [2.06, 4.1, 6.91], [2.07, 2.98, 9.11], [0.0, 1.6, 9.15], [-4.13, 11.85, 11.24], [2.06, 4.31, 11.22], [2.06, 2.96, 13.29], [0.0, 1.6, 13.29], [0.0, 0.0, 15.36], [2.06, 4.33, 15.36], [2.06, 2.96, 17.42], [0.0, 1.6, 17.42], [0.0, 0.0, 19.49], [2.06, 4.33, 19.49], [2.06, 2.96, 21.55], [0.0, 1.6, 21.55], [0.0, 0.0, 23.61], [2.06, 4.33, 23.61], [-6.17, 8.87, 25.63], [0.01, 1.58, 25.75], [0.0, 0.19, 28.02], [2.14, 4.4, 27.63], [-6.24, 8.63, 29.34], [0.08, 1.6, 30.31], [-0.01, 5.51, 7.54], [-2.07, 4.1, 6.91], [-2.06, 2.98, 9.11], [0.0, 7.53, 9.15], [0.0, 5.92, 11.24], [-2.06, 4.31, 11.22], [-2.06, 2.96, 13.29], [0.0, 7.53, 13.29], [0.0, 5.93, 15.36], [-2.06, 4.33, 15.36], [-2.06, 2.96, 17.42], [0.0, 7.53, 17.42], [0.0, 5.93, 19.49], [-2.06, 4.33, 19.49], [-2.06, 2.96, 21.55], [0.0, 7.53, 21.55], [0.0, 5.93, 23.61], [-2.06, 4.33, 23.61], [-2.08, 2.91, 25.68], [-0.04, 7.47, 25.77], [-0.1, 5.65, 27.71], [-2.19, 4.16, 27.82], [-2.08, 2.92, 30.04], [0.03, 7.26, 29.78], [-2.98, 4.06, 50.75], [-0.79, 7.21, 50.75], [-2.99, 6.42, 50.45], [-0.73, 9.24, 50.49], [-2.76, 8.9, 50.33], [-5.2, 5.36, 50.31], [0.12, 6.4, 48.7], [-1.93, 3.46, 48.69], [-3.91, 9.41, 48.75], [-6.09, 6.3, 48.74], [-2.13, 5.8, 48.64], [2.1, 7.24, 48.6], [-3.76, 11.4, 48.84], [-4.67, 7.62, 49.21], [-0.19, 8.86, 48.61], [0.25, 4.12, 48.76], [-2.86, 8.78, 47.15], [-5.19, 9.9, 47.23], [-6.96, 7.38, 47.25], [-5.16, 5.49, 47.14], [3.17, 6.45, 46.92], [-2.89, 6.35, 46.7], [-0.92, 9.38, 46.82], [1.12, 3.47, 46.98], [-3.13, 3.99, 46.53], [-0.75, 2.91, 46.53], [1.01, 5.44, 46.52], [-0.77, 7.37, 46.53], [-6.08, 6.41, 44.98], [-4.01, 9.38, 44.98], [-1.95, 3.45, 44.98], [0.12, 6.41, 44.98], [-4.04, 11.61, 44.98], [-3.99, 7.15, 44.98], [-1.66, 5.46, 44.98], [1.89, 7.37, 44.99], [1.86, 2.92, 44.98], [-1.63, 9.9, 44.98], [-0.77, 2.92, 43.39], [-3.12, 3.97, 43.39], [-0.75, 7.37, 43.39], [0.98, 5.45, 43.39], [-2.98, 6.41, 43.11], [3.21, 6.41, 43.11], [1.15, 3.45, 43.11], [-0.91, 9.38, 43.11], [-5.18, 9.91, 42.82], [-2.84, 8.85, 42.82], [-5.21, 5.45, 42.82], [-6.94, 7.37, 42.82], [0.12, 6.41, 41.23], [-1.95, 3.45, 41.23], [-4.01, 9.38, 41.23], [-6.08, 6.41, 41.23], [-1.97, 5.68, 41.23], [2.21, 7.15, 41.23], [-3.72, 11.39, 41.23], [-4.3, 7.37, 41.23], [-0.2, 8.85, 41.23], [0.44, 3.97, 41.23], [-2.84, 8.85, 39.63], [-5.18, 9.9, 39.64], [-6.94, 7.37, 39.64], [-5.21, 5.45, 39.64], [3.21, 6.41, 39.35], [-2.98, 6.41, 39.35], [-0.91, 9.38, 39.35], [1.15, 3.45, 39.35], [-3.12, 3.98, 39.07], [-0.77, 2.92, 39.07], [0.98, 5.45, 39.06], [-0.75, 7.37, 39.07], [-6.11, 6.44, 37.48], [-4.05, 9.39, 37.49], [-1.94, 3.42, 37.49], [0.14, 6.42, 37.49], [-4.05, 11.61, 37.47], [-4.0, 7.15, 37.52], [-1.63, 5.44, 37.5], [1.9, 7.37, 37.5], [1.83, 2.95, 37.44], [-1.61, 9.89, 37.44], [-0.77, 2.93, 35.92], [-3.12, 3.95, 35.9], [-0.71, 7.38, 35.89], [0.99, 5.46, 35.92], [-2.87, 6.33, 35.78], [3.16, 6.45, 35.54], [1.11, 3.48, 35.49], [-0.92, 9.37, 35.56], [-5.2, 9.93, 35.31], [-2.88, 8.75, 35.37], [-5.15, 5.51, 35.3], [-6.99, 7.38, 35.28], [0.13, 6.38, 33.73], [-1.91, 3.46, 33.75], [-3.97, 9.4, 33.81], [-6.14, 6.36, 33.76], [-2.11, 5.79, 33.8], [2.13, 7.21, 33.79], [-3.75, 11.36, 33.64], [-4.93, 7.79, 33.17], [-0.19, 8.9, 33.66], [0.31, 4.08, 33.69], [-2.69, 8.71, 32.48], [-5.1, 5.43, 32.33], [-3.12, 6.5, 31.99], [-0.89, 9.42, 31.79], [-2.69, 3.95, 31.5], [-0.63, 6.89, 31.46]], "largest_force_eV_per_A": 0.06}, "notes_on_the_results": {"warnings": ["Gd₂Sn₂O₇'s bare levels, and so the dipole, are those of its partly filled plane, and may be far from a real surface's. So may the line-up, where the crystals hardly bond."]}, "run_times": ["structure search with the learned potential PET-MAD and D3 (182 atoms): 613 s on 16 vCPUs (AMD EPYC).", "r²SCAN+rVV10 potentials and edges of a bulk crystal in our DFT code (4 atoms): 6 s on 16 vCPUs (AMD EPYC).", "HSE06 band edges of a bulk crystal in our DFT code (4 atoms): 7 s on 16 vCPUs (AMD EPYC).", "r²SCAN+rVV10 potentials and edges of a bulk crystal in our DFT code (22 atoms): 8 s on 16 vCPUs (AMD EPYC).", "HSE06 band edges of a bulk crystal in our DFT code (22 atoms): 67 s on 60 vCPUs (AMD EPYC).", "r²SCAN+rVV10 relaxation of a slab in our DFT code, 4 runs (110 to 182 atoms): 502 to 4,240 s each on 16 vCPUs (Intel Xeon).", "r²SCAN+rVV10 single point of a slab in our DFT code, 3 runs (110 to 182 atoms): 258 to 4,029 s each on 16 vCPUs (Intel Xeon).", "r²SCAN+rVV10 relaxation of a slab in our DFT code, 2 runs (72 atoms): 117 to 135 s each on 16 vCPUs (AMD EPYC, Intel Xeon).", "r²SCAN+rVV10 single point of a slab in our DFT code, 2 runs (72 atoms): 68 s each on 16 vCPUs (AMD EPYC, Intel Xeon)."]}